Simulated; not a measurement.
{"material": "Pm-3m Sr₃BiN(110) on P2₁/m ZrSe₃(001)", "family": "junctions of semiconductors and insulators", "design": {"substrate": "ZrSe3", "film": "Sr3BiN", "fit": 1}, "method": "One abrupt interface between two stoichiometric slabs in vacuum, at 0 K, with the film strained to the substrate. Indices are on the axes of each space group's standard setting. Each crystal was relaxed beforehand in r²SCAN+rVV10 in VASP. The learned potential PET-MAD ranked its faces and endings, and with D3 chose the arrangement, and but for magnetic metals and some other magnets set the film's thinning and inner displacements and each slab's far face, which DFT holds as they are. r²SCAN+rVV10 in our DFT code (PAW, 480 eV, dipole correction) relaxed up to 6 Å on each side of the interface, and the same atoms of each slab alone, for up to three pairs of endings. The values are those of the pair with the highest work of separation less the cost of its two cuts, which is the potential's less what the bare slabs gain in DFT. Band edges are those of the unstrained bulk crystals in HSE06, plus any spin–orbit shift, lined up by the atoms' potentials in each slab's middle, and followed to the interface along any field there. The spin–orbit shifts of Sr₃BiN are HSE06's own, on that build. They're how far the whole zone's edges move, against the mean potential, when the coupling is turned on. The spin–orbit shifts of ZrSe₃ are from r²SCAN in VASP.", "check_against_measurements": {"summary": "The valence offsets were compared with published measurements on 103 pairs, whatever face was measured, and the conduction offsets on 40, many of them derived from measured gaps. They were 0.91 and 0.93 eV off (root mean square). Half of the valence offsets were within 0.38 eV, but 19 missed by over 1 eV, and the worst by 3.9 eV. Sorted afterwards, those with a face that is said to be made neutral by a partly filled plane, or with a warning of a field, did no better than predicting no change, and those with a gap of over 6 eV were about 1.2 eV off. The work and the dipole are unchecked. About a fifth of the library was added after this comparison: most of its magnets, ordered alloys and semimetals, every crystal of over 24 atoms, and those with Pr, Nd or a noble gas.", "properties": {"valence offset": {"bar": "missed, with a mean error in a change of 0.92 eV, against a bar of 0.35 and 1.76 for predicting no change", "least_change_taken_as_resolved": "0.95 eV"}, "conduction offset": {"bar": "missed, with a mean error in a change of 0.70 eV, against a bar of 0.35 and 1.42 for predicting no change", "least_change_taken_as_resolved": "0.95 eV"}}}, "warnings": ["Nothing tests how far the two crystals would react in time, or whether this interface could be grown. Other faces, endings or oxygen contents can give very different values."], "caution": "Some of these results are doubtful; see the notes after them.", "substrate": {"formula": "ZrSe3", "space_group": "P2_1/m", "lattice_lengths_A": [5.418, 3.761, 9.544], "face": "(001)", "cells_in_the_ending": 1, "outer_planes_before_relaxing": "Se₂, Zr at 1.7 Å, Se at 2.6 Å", "on_the_relaxed_bare_face": "each element's outermost atom lies at a depth of 0.0 Å for Se and 1.6 Å for Zr", "hse06_gap_eV": 0.94, "r2scan_rvv10_gap_without_spin_orbit_coupling_eV": 0.56, "spin_orbit_coupling_included": true, "bare_ionisation_energy_eV": 5.71, "bare_electron_affinity_eV": 4.77}, "film": {"formula": "Sr3BiN", "space_group": "Pm-3m", "lattice_lengths_A": [5.209, 5.209, 5.209], "face": "(110)", "cells_in_the_ending": 1, "outer_planes_before_relaxing": "Sr, SrBiN at 1.8 Å (the cut goes through a plane of Sr₂, and leaves it partly filled, with Sr)", "on_the_relaxed_bare_face": "each element's outermost atom lies at a depth of 0.0 Å for Sr, 1.5 Å for N and 1.5 Å for Bi", "note": "The lattice lengths are the unstrained crystal's, and the bare levels the strained film's.", "hse06_gap_eV": 0.58, "r2scan_rvv10_gap_without_spin_orbit_coupling_eV": 0.55, "spin_orbit_coupling_included": true, "bare_ionisation_energy_eV": 1.95, "bare_electron_affinity_eV": 1.37}, "fit": "1 cell of Sr₃BiN(110) on 2 of ZrSe₃(001), with [001] along [100], in 40.8 Å² and 78 atoms; the film is strained by +4.0% and +2.1% in the plane and −1.2% along its normal", "values": {"valence_offset_eV": 0.74, "conduction_offset_eV": 0.38, "work_of_separation_J_per_m2": 0.84, "shortest_distance_across_A": 3.09, "interface_dipole_eV": -3.02, "alignment": "staggered (type II), with the lower conduction edge in ZrSe₃ and the higher valence edge in Sr₃BiN"}, "standard_errors": {"valence_offset_eV": 0.2, "conduction_offset_eV": 0.2, "interface_dipole_eV": 0.2}, "definitions": {"valence_offset_eV": "The film's valence edge less the substrate's.", "conduction_offset_eV": "The film's conduction edge less the substrate's.", "work_of_separation_J_per_m2": "The energy to part the interface into two relaxed slabs, with the film still strained.", "shortest_distance_across_A": "The shortest distance between an atom of the substrate and one of the film.", "interface_dipole_eV": "How far joining raises the film's levels against the substrate's, from where a common vacuum level puts them.", "standard_errors": "Rough allowances for tied endings, a field in a slab, charge in r²SCAN's bands or a semimetal's gap on the k-mesh. They aren't statistical, and leave out the method's own error."}, "search": ["the learned potential PET-MAD, with D3's dispersion, relaxed 32 placings, and has a work of separation of 0.99 J/m² for this one", "ZrSe₃ ends, before relaxing and in one cell of its face, in Se₂, Zr at 1.7 Å, Se at 2.6 Å", "Sr₃BiN ends, before relaxing and in one cell of its face, in Sr, SrBiN at 1.8 Å (the cut goes through a plane of Sr₂, and leaves it partly filled, with Sr)"], "other_endings": [], "bonding": "shortest distance across 3.09 Å (Sr–Se, the film's atom first); contacts within 1.17 times their covalent radii and 0.7 Å of both atoms' shortest: Sr–Se 14.7 per nm² at 3.09–3.41 Å", "structure": {"cell_A": [[0.0, 5.418, 0.0], [-7.522, 0.0, 0.0], [0.0, 0.0, 61.44]], "symbols": "Se Se Zr Se Se Zr Se Se Se Se Zr Se Se Zr Se Se Se Se Zr Se Se Zr Se Se Se Se Zr Se Se Zr Se Se Se Se Zr Se Se Zr Se Se Se Se Zr Se Se Zr Se Se Sr Sr Bi N Sr Sr Sr Bi N Sr Sr Sr Bi N Sr Sr Sr Bi N Sr Sr Sr Bi N Sr Sr Sr Bi N Sr", "substrate_atoms": 48, "positions_from_the_learned_potential_A": [[-2.82, 5.23, 6.55], [-2.83, 2.16, 6.57], [-0.94, 0.98, 8.19], [-0.94, 3.69, 9.18], [-2.82, 0.98, 10.18], [-2.82, 3.69, 11.16], [-0.94, 2.49, 12.77], [-0.94, 4.84, 12.83], [-2.82, 1.06, 16.0], [-2.82, 3.41, 16.06], [-0.94, 2.21, 17.67], [-0.94, 4.92, 18.64], [-2.82, 2.21, 19.65], [-2.82, 4.92, 20.63], [-0.94, 3.72, 22.23], [-0.94, 0.66, 22.29], [-2.82, 2.29, 25.47], [-2.82, 4.64, 25.53], [-0.94, 3.45, 27.13], [-0.94, 0.74, 28.16], [-2.82, 3.44, 29.09], [-2.83, 0.74, 30.15], [-0.96, 4.83, 31.73], [-0.95, 2.07, 31.72], [-6.58, 5.23, 6.55], [-6.59, 2.16, 6.57], [-4.7, 0.98, 8.19], [-4.7, 3.69, 9.18], [-6.58, 0.98, 10.18], [-6.58, 3.69, 11.16], [-4.7, 2.49, 12.77], [-4.7, 4.84, 12.83], [-6.58, 1.06, 16.0], [-6.58, 3.41, 16.06], [-4.7, 2.21, 17.67], [-4.7, 4.92, 18.64], [-6.58, 2.21, 19.65], [-6.58, 4.92, 20.63], [-4.7, 3.72, 22.23], [-4.7, 0.66, 22.29], [-6.58, 2.29, 25.47], [-6.58, 4.64, 25.53], [-4.7, 3.45, 27.13], [-4.7, 0.74, 28.14], [-6.58, 3.44, 29.09], [-6.57, 0.74, 30.15], [-4.68, 4.82, 31.67], [-4.68, 2.07, 31.68], [-3.07, 3.43, 54.89], [-5.25, 0.72, 53.45], [-1.5, 0.73, 53.42], [-4.9, 3.43, 53.45], [-7.16, 3.43, 51.95], [-3.35, 3.43, 51.48], [-1.32, 0.72, 49.87], [-5.08, 0.72, 49.87], [-1.32, 3.43, 49.87], [-3.2, 3.43, 48.05], [-6.96, 3.43, 48.05], [-5.08, 0.72, 46.23], [-1.32, 0.72, 46.23], [-5.08, 3.43, 46.23], [-6.96, 3.43, 44.41], [-3.2, 3.43, 44.41], [-1.32, 0.72, 42.59], [-5.08, 0.72, 42.59], [-1.32, 3.43, 42.59], [-3.2, 3.43, 40.77], [-6.96, 3.43, 40.77], [-5.04, 0.73, 38.98], [-1.4, 0.72, 39.08], [-5.09, 3.42, 39.07], [-7.13, 3.43, 37.27], [-3.3, 3.45, 36.84], [-1.57, 0.8, 34.83], [-5.29, 0.73, 35.63], [-1.17, 3.36, 35.4], [-6.66, 3.45, 33.84]], "relaxed_positions_A": [[-2.82, 5.23, 6.55], [-2.83, 2.16, 6.57], [-0.94, 0.98, 8.19], [-0.94, 3.69, 9.18], [-2.82, 0.98, 10.18], [-2.82, 3.69, 11.16], [-0.94, 2.49, 12.77], [-0.94, 4.84, 12.83], [-2.82, 1.06, 16.0], [-2.82, 3.41, 16.06], [-0.94, 2.21, 17.67], [-0.94, 4.92, 18.64], [-2.82, 2.21, 19.65], [-2.82, 4.92, 20.63], [-0.94, 3.72, 22.23], [-0.94, 0.66, 22.29], [-2.82, 2.29, 25.47], [-2.82, 4.64, 25.53], [-0.94, 3.45, 27.13], [-0.94, 0.74, 28.14], [-2.82, 3.44, 29.1], [-2.82, 0.74, 30.12], [-0.96, 4.82, 31.69], [-0.96, 2.07, 31.69], [-6.58, 5.23, 6.55], [-6.59, 2.16, 6.57], [-4.7, 0.98, 8.19], [-4.7, 3.69, 9.18], [-6.58, 0.98, 10.18], [-6.58, 3.69, 11.16], [-4.7, 2.49, 12.77], [-4.7, 4.84, 12.83], [-6.58, 1.06, 16.0], [-6.58, 3.41, 16.06], [-4.7, 2.21, 17.67], [-4.7, 4.92, 18.64], [-6.58, 2.21, 19.65], [-6.58, 4.92, 20.63], [-4.7, 3.72, 22.23], [-4.7, 0.66, 22.29], [-6.58, 2.29, 25.47], [-6.58, 4.64, 25.53], [-4.7, 3.45, 27.13], [-4.7, 0.74, 28.13], [-6.58, 3.44, 29.11], [-6.59, 0.74, 30.15], [-4.68, 4.88, 31.69], [-4.68, 2.01, 31.69], [-3.08, 3.44, 54.85], [-5.26, 0.73, 53.41], [-1.51, 0.73, 53.38], [-4.91, 3.43, 53.4], [-7.16, 3.44, 51.91], [-3.36, 3.44, 51.44], [-1.33, 0.73, 49.83], [-5.09, 0.73, 49.83], [-1.33, 3.44, 49.83], [-3.21, 3.44, 48.01], [-6.97, 3.44, 48.01], [-5.09, 0.73, 46.19], [-1.33, 0.73, 46.19], [-5.09, 3.44, 46.19], [-6.97, 3.44, 44.37], [-3.21, 3.44, 44.37], [-1.33, 0.73, 42.55], [-5.09, 0.73, 42.55], [-1.33, 3.44, 42.55], [-3.21, 3.44, 40.73], [-6.97, 3.44, 40.73], [-5.04, 0.73, 38.95], [-1.35, 0.73, 39.0], [-5.09, 3.44, 39.0], [-7.1, 3.44, 37.21], [-3.3, 3.44, 36.82], [-1.56, 0.74, 34.77], [-5.28, 0.73, 35.57], [-1.16, 3.44, 35.38], [-6.65, 3.44, 33.75]], "largest_force_eV_per_A": 0.067}, "notes_on_the_results": {"warnings": ["The slab of Sr₃BiN carries a field, by which its levels are put 0.13 eV higher at the interface than in its middle. The values are less sure for that.", "Sr₃BiN's bare levels, and so the dipole, are those of its partly filled plane, and may be far from a real surface's. So may the line-up, where the crystals hardly bond.", "In r²SCAN's narrower gaps the two crystals' bands overlap, so charge that passes between them may make the offsets too small.", "The comparison with measurements had no search of the whole zone, and took every spin–orbit shift from r²SCAN, so it doesn't test how the edges of Sr₃BiN are found here."]}, "run_times": ["structure search with the learned potential PET-MAD and D3 (78 atoms): 131 s on 16 vCPUs (AMD EPYC).", "r²SCAN+rVV10 potentials and edges of a bulk crystal in our DFT code, 2 runs (5 to 8 atoms): 5 to 10 s each on 16 vCPUs (AMD EPYC).", "HSE06 band edges of a bulk crystal in our DFT code, 2 runs (5 to 8 atoms): 6 to 9 s each on 16 vCPUs (AMD EPYC).", "r²SCAN+rVV10 relaxation of a slab in our DFT code, 3 runs (30 to 78 atoms): 26 to 410 s each on 16 vCPUs (AMD EPYC).", "r²SCAN+rVV10 single point of a slab in our DFT code, 3 runs (30 to 78 atoms): 22 to 145 s each on 16 vCPUs (AMD EPYC).", "HSE06 band edges of ZrSe₃, at listed points and over the zone, in our DFT code (8 atoms): 13 s on 16 vCPUs (AMD EPYC).", "HSE06 band edges of Sr₃BiN, at listed points and over the zone, in our DFT code (5 atoms): 8 s on 16 vCPUs (AMD EPYC).", "HSE06 band edges of Sr₃BiN over the zone, without and with spin–orbit coupling, each started from r²SCAN, in our DFT code (5 atoms): 65 s on 16 vCPUs (Intel Xeon)."]}